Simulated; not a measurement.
{"material": "Pm-3m LiTl(100) on Cm InGa₃N₄(010) [wurtzite (11-20)]", "family": "metals on semiconductors and insulators", "design": {"substrate": "InGa3N4", "film": "LiTl", "fit": 1}, "method": "One abrupt interface between two stoichiometric slabs in vacuum, at 0 K, with the film strained to the substrate. Indices are on the axes of each space group's standard setting. Each crystal was relaxed beforehand in r²SCAN+rVV10 in VASP. The learned potential PET-MAD ranked its faces and endings, and with D3 chose the arrangement, and but for magnetic metals and some other magnets set the film's thinning and inner displacements and each slab's far face, which DFT holds as they are. r²SCAN+rVV10 in our DFT code (PAW, 480 eV, dipole correction) relaxed up to 6 Å on each side of the interface, and the same atoms of each slab alone, for up to three pairs of endings. The values are those of the pair with the highest work of separation less the cost of its two cuts, which is the potential's less what the bare slabs gain in DFT. Band edges are those of the unstrained bulk crystals in HSE06, plus any spin–orbit shift from r²SCAN in VASP, lined up by the atoms' potentials in each slab's middle, and followed to the interface along any field there.", "check_against_measurements": {"summary": "The barriers were compared with published measurements on 249 pairs, whatever face was measured and with a pair's two barriers related by its measured gap, and were 0.45 eV off for electrons and 0.53 for holes (root mean square), with the largest misses on wide gaps. Their differences between two substrates under one metal beat predicting none, though for electrons only narrowly without the gaps of over 5 eV, but those between two metals on one substrate didn't: they were 0.44 eV off against 0.38, though 70% of those measured at 0.2 eV or more had the right sign. The works were compared with those of 62 pairs, mostly from liquid drops on ceramics or glass and then raised by 28% (the median by which the solid metals' calculated surface energies exceed their liquids' measured surface tensions), and were 0.76 J/m² too high on average, most of all on nitrides, SiC and diamond, and their differences were worse than predicting none (1.04 against 0.54 J/m²). The dipole is unchecked. Where two metals' barriers were calculated to differ by 0.65 eV or more, the measured difference was typically a third of that, so a ranking of metals is the calculation's, and may not hold in real contacts. The 25 electron barriers that were calculated at 0.6 eV or less, with 1.5 eV or more for holes, were 0.5 eV too low on average. About a fifth of the library was added after this comparison: most of its magnets, ordered alloys and semimetals, every crystal of over 24 atoms, and those with Pr, Nd or a noble gas. Eleven electron barriers with those metals, seven of them Cr's, were then 0.77 eV off, or 0.43 without Cr on BN, which was 2.2 eV too low. Three more were stopped unfinished.", "properties": {"electron barrier": {"bar": "missed, with an error in a change of substrate of 0.63 eV, against a bar of 0.40 and 1.31 for predicting no change", "least_change_taken_as_resolved": "0.65 eV"}, "hole barrier": {"bar": "missed, with an error in a change of substrate of 0.80 eV, against a bar of 0.40 and 1.71 for predicting no change", "least_change_taken_as_resolved": "0.8 eV"}}, "failed": {"a barrier's change between two metals on one substrate": "an error of 0.44 eV, against a bar of 0.40 and 0.38 for predicting no change", "work of separation": "an error in a change of 1.04 J/m², against a bar of 0.45 and 0.54 for predicting no change"}}, "known_limit": "Against measurements of liquid metals on crystals with a gap, this method's works of separation did worse than predicting no change. They are those of ideal, clean faces, and can be many times the measured ones, above all on diamond, SiC and nitrides. Our DFT code often warns that a k-mesh, which is shifted off Γ, lacks the crystal's symmetry. For 107 bulk crystals with that warning, the HSE06 gaps were within 0.1 eV of VASP's. Its effect on the slabs is untested.", "warnings": ["InGa₃N₄ is a small ordered cell, which stands for a crystal whose mixed atoms are usually disordered. Its gap and band edges may differ from a random one's by a few tenths of an eV.", "Nothing tests how far the two crystals would react in time, or whether this interface could be grown. Other faces, endings or oxygen contents can give very different values."], "caution": "Some of these results are doubtful; see the notes after them.", "substrate": {"formula": "InGa3N4", "space_group": "Cm", "lattice_lengths_A": [12.058, 3.263, 5.677], "face": "(010)", "cells_in_the_ending": 1, "outer_planes_before_relaxing": "InGa₃N₄, InGa₃N₄ at 1.6 Å", "on_the_relaxed_bare_face": "each element's outermost atom lies at a depth of 0.0 Å for N, 0.1 Å for In and 0.4 Å for Ga", "hse06_gap_eV": 2.19, "r2scan_rvv10_gap_without_spin_orbit_coupling_eV": 1.36, "spin_orbit_coupling_included": true, "bare_ionisation_energy_eV": 6.17, "bare_electron_affinity_eV": 3.99}, "film": {"formula": "LiTl", "space_group": "Pm-3m", "lattice_lengths_A": [3.43, 3.43, 3.43], "face": "(100)", "cells_in_the_ending": 1, "outer_planes_before_relaxing": "Li, Tl at 1.7 Å", "on_the_relaxed_bare_face": "each element's outermost atom lies at a depth of 0.0 Å for Li and 1.4 Å for Tl", "note": "The lattice lengths are the unstrained crystal's, and the bare levels the strained film's.", "bare_work_function_eV": 2.63}, "fit": "10 cells of LiTl(100) on 2 of InGa₃N₄(010), with [03-1] along [101], in 121.1 Å² and 304 atoms; the film is strained by +4.7% and −1.7% in the plane and −1.3% along its normal", "values": {"electron_barrier_eV": 0.14, "hole_barrier_eV": 2.05, "work_of_separation_J_per_m2": 1.51, "shortest_distance_across_A": 1.88, "interface_dipole_eV": -1.5}, "standard_errors": {"electron_barrier_eV": 0.2, "hole_barrier_eV": 0.2, "interface_dipole_eV": 0.2}, "definitions": {"electron_barrier_eV": "The substrate's conduction edge less the Fermi level.", "hole_barrier_eV": "The Fermi level less the substrate's valence edge.", "work_of_separation_J_per_m2": "The energy to part the interface into two relaxed slabs, with the film still strained.", "shortest_distance_across_A": "The shortest distance between an atom of the substrate and one of the film.", "interface_dipole_eV": "How far joining raises the film's levels against the substrate's, from where a common vacuum level puts them.", "standard_errors": "Rough allowances for tied endings, a field in a slab, charge in r²SCAN's bands or a semimetal's gap on the k-mesh. They aren't statistical, and leave out the method's own error."}, "search": ["the learned potential PET-MAD, with D3's dispersion, relaxed 32 placings of 2 pairs of endings, and has a work of separation of 1.64 J/m² for this one", "InGa₃N₄ ends, before relaxing and in one cell of its face, in InGa₃N₄, InGa₃N₄ at 1.6 Å", "LiTl ends, before relaxing and in one cell of its face, in Li, Tl at 1.7 Å", "InGa₃N₄'s indices are on its ordered cell's axes, and its (010) is the (11-20) face of its parent wurtzite"], "other_endings": ["in the same DFT with LiTl ending in Tl, Li at 1.7 Å, which ranks 0.41 J/m² behind: electron barrier 0.43 eV, hole barrier 1.75 eV, dipole −0.64 eV and work of separation 1.10 J/m², with a bare work function of 3.78 eV for LiTl and Tl–N nearest across (its joined cell's furthest atom, of Tl, moved 1.50 Å; less sure, for a rearranged joined cell)"], "bonding": "shortest distance across 1.88 Å (Li–N, the film's atom first); contacts within 1.17 times their covalent radii and 0.7 Å of both atoms' shortest: Li–N 7.4 per nm² at 1.88–2.10 Å, Li–Ga 2.5 per nm² at 2.48–2.70 Å, Tl–Ga 0.8 per nm² at 2.98 Å, Tl–In 1.7 per nm² at 3.04–3.06 Å", "structure": {"cell_A": [[0.051, 10.665, 0.0], [-11.353, 0.0, 0.0], [0.0, 0.0, 48.0]], "symbols": "In Ga Ga Ga N N N N In Ga Ga Ga N N N N In Ga Ga Ga N N N N In Ga Ga Ga N N N N In Ga Ga Ga N N N N In Ga Ga Ga N N N N In Ga Ga Ga N N N N In Ga Ga Ga N N N N In Ga Ga Ga N N N N In Ga Ga Ga N N N N In Ga Ga Ga N N N N In Ga Ga Ga N N N N In Ga Ga Ga N N N N In Ga Ga Ga N N N N In Ga Ga Ga N N N N In Ga Ga Ga N N N N In Ga Ga Ga N N N N In Ga Ga Ga N N N N In Ga Ga Ga N N N N In Ga Ga Ga N N N N In Ga Ga Ga N N N N In Ga Ga Ga N N N N In Ga Ga Ga N N N N In Ga Ga Ga N N N N In Ga Ga Ga N N N N In Ga Ga Ga N N N N In Ga Ga Ga N N N N In Ga Ga Ga N N N N Tl Li Tl Li Tl Li Tl Li Tl Li Tl Li Tl Li Tl Li Tl Li Tl Li Tl Li Tl Li Tl Li Tl Li Tl Li Tl Li Tl Li Tl Li Tl Li Tl Li Tl Li Tl Li Tl Li Tl Li Tl Li Tl Li Tl Li Tl Li Tl Li Tl Li Tl Li Tl Li Tl Li Tl Li Tl Li Tl Li Tl Li Tl Li Tl Li Tl Li", "substrate_atoms": 224, "positions_from_the_learned_potential_A": [[-2.91, 5.26, 6.74], [-4.49, 2.55, 7.04], [-3.04, 10.59, 7.01], [-4.52, 7.87, 7.09], [-2.78, 3.23, 6.8], [-4.68, 0.77, 6.59], [-2.88, 8.75, 6.93], [-4.81, 6.09, 6.74], [-5.72, 0.02, 8.26], [-1.85, 8.04, 8.4], [0.02, 5.36, 8.33], [-1.86, 2.66, 8.38], [-5.66, 8.57, 8.46], [-1.75, 6.1, 8.29], [-11.34, 3.35, 8.39], [-2.03, 0.7, 8.4], [-2.79, 5.35, 9.99], [-4.71, 2.7, 10.06], [-2.88, 0.01, 10.04], [-4.7, 7.96, 10.07], [-2.81, 3.22, 10.03], [-4.66, 0.77, 9.97], [-2.83, 8.67, 10.05], [-4.82, 6.0, 10.01], [-5.67, 0.0, 11.65], [-1.86, 8.04, 11.65], [-0.0, 5.35, 11.65], [-1.9, 2.62, 11.65], [-5.63, 8.54, 11.65], [-1.76, 6.12, 11.65], [-0.01, 3.35, 11.65], [-2.0, 0.67, 11.65], [-2.81, 5.33, 13.28], [-4.73, 2.71, 13.28], [-2.87, 0.02, 13.28], [-4.71, 7.96, 13.28], [-2.82, 3.21, 13.28], [-4.63, 0.78, 13.28], [-2.83, 8.68, 13.28], [-4.82, 6.0, 13.28], [-5.67, 0.0, 14.91], [-1.86, 8.04, 14.91], [-0.0, 5.35, 14.91], [-1.9, 2.62, 14.91], [-5.63, 8.54, 14.91], [-1.76, 6.12, 14.91], [-0.01, 3.35, 14.91], [-2.0, 0.67, 14.91], [-2.81, 5.33, 16.55], [-4.73, 2.71, 16.55], [-2.87, 0.02, 16.55], [-4.71, 7.96, 16.55], [-2.82, 3.21, 16.55], [-4.63, 0.78, 16.55], [-2.83, 8.68, 16.55], [-4.82, 6.0, 16.55], [-5.67, 0.0, 18.18], [-1.86, 8.04, 18.18], [-0.0, 5.35, 18.18], [-1.9, 2.62, 18.18], [-5.63, 8.54, 18.18], [-1.76, 6.12, 18.18], [-0.01, 3.35, 18.18], [-2.0, 0.67, 18.18], [-2.81, 5.33, 19.81], [-4.73, 2.71, 19.81], [-2.87, 0.02, 19.81], [-4.71, 7.96, 19.81], [-2.82, 3.21, 19.81], [-4.63, 0.78, 19.81], [-2.83, 8.68, 19.81], [-4.82, 6.0, 19.81], [-5.67, 0.0, 21.44], [-1.86, 8.04, 21.44], [-0.0, 5.35, 21.44], [-1.9, 2.62, 21.44], [-5.63, 8.54, 21.44], [-1.76, 6.12, 21.44], [-0.01, 3.35, 21.44], [-2.0, 0.67, 21.44], [-2.81, 5.33, 23.07], [-4.73, 2.71, 23.07], [-2.87, 0.02, 23.07], [-4.71, 7.96, 23.07], [-2.82, 3.21, 23.07], [-4.63, 0.78, 23.07], [-2.83, 8.68, 23.07], [-4.82, 6.0, 23.07], [-5.65, 0.01, 24.76], [-1.83, 8.04, 24.62], [-0.0, 5.34, 24.68], [-1.88, 2.63, 24.64], [-5.62, 8.55, 24.69], [-1.77, 6.1, 24.76], [-0.01, 3.33, 24.69], [-1.99, 0.68, 24.69], [-2.82, 5.36, 26.43], [-4.73, 2.68, 26.29], [-2.84, 0.05, 26.32], [-4.68, 8.0, 26.3], [-2.85, 3.24, 26.33], [-4.62, 0.76, 26.45], [-2.82, 8.71, 26.25], [-4.82, 6.03, 26.36], [-5.53, 0.08, 28.29], [-1.69, 8.03, 27.58], [-0.08, 5.35, 27.82], [-1.65, 2.51, 27.62], [-5.58, 8.65, 27.87], [-1.77, 6.2, 28.14], [-0.04, 3.45, 27.78], [-1.88, 0.69, 27.87], [-8.59, 5.26, 6.74], [-10.17, 2.55, 7.04], [-8.72, 10.59, 7.01], [-10.2, 7.87, 7.09], [-8.46, 3.23, 6.8], [-10.36, 0.77, 6.59], [-8.56, 8.75, 6.93], [-10.48, 6.09, 6.74], [-0.05, 0.02, 8.26], [-7.53, 8.04, 8.4], [-5.65, 5.36, 8.33], [-7.54, 2.66, 8.38], [0.01, 8.57, 8.46], [-7.43, 6.1, 8.29], [-5.66, 3.35, 8.39], [-7.7, 0.7, 8.4], [-8.47, 5.35, 9.99], [-10.38, 2.7, 10.06], [-8.56, 0.01, 10.04], [-10.38, 7.96, 10.07], [-8.48, 3.22, 10.03], [-10.34, 0.77, 9.97], [-8.5, 8.67, 10.05], [-10.5, 6.0, 10.01], [-11.35, 0.0, 11.65], [-7.54, 8.04, 11.65], [-5.68, 5.35, 11.65], [-7.57, 2.62, 11.65], [-11.31, 8.54, 11.65], [-7.44, 6.12, 11.65], [-5.69, 3.35, 11.65], [-7.68, 0.67, 11.65], [-8.49, 5.33, 13.28], [-10.4, 2.71, 13.28], [-8.54, 0.02, 13.28], [-10.39, 7.96, 13.28], [-8.5, 3.21, 13.28], [-10.3, 0.78, 13.28], [-8.5, 8.68, 13.28], [-10.49, 6.0, 13.28], [-11.35, 0.0, 14.91], [-7.54, 8.04, 14.91], [-5.68, 5.35, 14.91], [-7.57, 2.62, 14.91], [-11.31, 8.54, 14.91], [-7.44, 6.12, 14.91], [-5.69, 3.35, 14.91], [-7.68, 0.67, 14.91], [-8.49, 5.33, 16.55], [-10.4, 2.71, 16.55], [-8.54, 0.02, 16.55], [-10.39, 7.96, 16.55], [-8.5, 3.21, 16.55], [-10.3, 0.78, 16.55], [-8.5, 8.68, 16.55], [-10.49, 6.0, 16.55], [-11.35, 0.0, 18.18], [-7.54, 8.04, 18.18], [-5.68, 5.35, 18.18], [-7.57, 2.62, 18.18], [-11.31, 8.54, 18.18], [-7.44, 6.12, 18.18], [-5.69, 3.35, 18.18], [-7.68, 0.67, 18.18], [-8.49, 5.33, 19.81], [-10.4, 2.71, 19.81], [-8.54, 0.02, 19.81], [-10.39, 7.96, 19.81], [-8.5, 3.21, 19.81], [-10.3, 0.78, 19.81], [-8.5, 8.68, 19.81], [-10.49, 6.0, 19.81], [-11.35, 0.0, 21.44], [-7.54, 8.04, 21.44], [-5.68, 5.35, 21.44], [-7.57, 2.62, 21.44], [-11.31, 8.54, 21.44], [-7.44, 6.12, 21.44], [-5.69, 3.35, 21.44], [-7.68, 0.67, 21.44], [-8.49, 5.33, 23.07], [-10.4, 2.71, 23.07], [-8.54, 0.02, 23.07], [-10.39, 7.96, 23.07], [-8.5, 3.21, 23.07], [-10.3, 0.78, 23.07], [-8.5, 8.68, 23.07], [-10.49, 6.0, 23.07], [-11.32, 0.03, 24.77], [-7.52, 8.04, 24.64], [-5.68, 5.36, 24.7], [-7.55, 2.61, 24.62], [-11.3, 8.56, 24.69], [-7.45, 6.11, 24.74], [-5.69, 3.34, 24.69], [-7.68, 0.66, 24.72], [-8.48, 5.37, 26.42], [-10.37, 2.69, 26.29], [-8.49, 0.03, 26.38], [-10.36, 7.99, 26.3], [-8.52, 3.26, 26.23], [-10.28, 0.76, 26.49], [-8.49, 8.68, 26.34], [-10.48, 6.04, 26.31], [-11.18, 10.66, 28.31], [-7.26, 7.94, 27.63], [-5.68, 5.3, 27.98], [-7.43, 2.55, 27.57], [-11.27, 8.51, 27.95], [-7.43, 6.13, 28.08], [-5.73, 3.33, 27.89], [-7.58, 0.74, 27.95], [-0.86, 1.98, 41.41], [-3.12, 3.06, 39.56], [-0.86, 1.99, 38.02], [-3.12, 3.06, 36.34], [-0.85, 1.99, 34.65], [-3.58, 3.02, 32.67], [-1.08, 1.94, 31.38], [-4.13, 3.02, 29.07], [-8.8, 3.05, 41.41], [-11.07, 4.12, 39.56], [-8.8, 3.06, 38.02], [-11.06, 4.13, 36.34], [-8.8, 3.06, 34.65], [-10.93, 4.03, 33.05], [-8.71, 3.06, 31.29], [-10.77, 3.29, 29.57], [-5.39, 4.12, 41.41], [-7.65, 5.19, 39.56], [-5.39, 4.12, 38.02], [-7.65, 5.19, 36.34], [-5.38, 4.13, 34.65], [-7.66, 5.11, 32.99], [-5.23, 4.87, 30.94], [-7.95, 5.32, 29.69], [-11.04, 9.45, 41.41], [-1.95, 10.52, 39.56], [-11.04, 9.45, 38.02], [-1.95, 10.53, 36.34], [-11.04, 9.46, 34.65], [-2.1, 10.53, 33.0], [-11.16, 9.71, 31.22], [-2.52, 0.05, 29.51], [-7.63, 10.51, 41.41], [-9.95, 0.92, 39.56], [-7.63, 10.52, 38.02], [-9.94, 0.93, 36.34], [-7.62, 10.53, 34.65], [-9.89, 0.98, 32.96], [-7.46, 10.36, 31.51], [-8.81, 0.8, 29.43], [-4.27, 0.92, 41.41], [-6.53, 1.99, 39.56], [-4.27, 0.92, 38.02], [-6.53, 1.99, 36.34], [-4.26, 0.93, 34.65], [-6.49, 2.07, 32.94], [-4.53, 0.72, 31.14], [-6.38, 2.42, 29.9], [-9.92, 6.25, 41.41], [-0.83, 7.32, 39.56], [-9.92, 6.25, 38.02], [-0.83, 7.33, 36.34], [-9.92, 6.26, 34.65], [-0.77, 7.36, 32.92], [-10.13, 5.97, 31.12], [-0.77, 7.23, 29.71], [-6.51, 7.31, 41.41], [-8.77, 8.39, 39.56], [-6.51, 7.32, 38.02], [-8.77, 8.39, 36.34], [-6.5, 7.33, 34.65], [-9.14, 8.37, 32.87], [-6.94, 7.35, 31.52], [-9.78, 8.13, 29.18], [-3.1, 8.38, 41.41], [-5.36, 9.46, 39.56], [-3.1, 8.39, 38.02], [-5.36, 9.46, 36.34], [-3.09, 8.39, 34.65], [-5.18, 9.36, 33.02], [-2.93, 8.42, 31.23], [-5.12, 8.24, 29.64], [-1.98, 5.18, 41.41], [-4.24, 6.26, 39.56], [-1.98, 5.19, 38.02], [-4.24, 6.26, 36.34], [-1.97, 5.19, 34.65], [-4.16, 6.36, 33.03], [-1.83, 4.96, 31.47], [-3.21, 6.12, 29.39]], "relaxed_positions_A": [[-2.91, 5.26, 6.74], [-4.49, 2.55, 7.04], [-3.04, 10.59, 7.01], [-4.52, 7.87, 7.09], [-2.78, 3.23, 6.8], [-4.68, 0.77, 6.59], [-2.88, 8.75, 6.93], [-4.81, 6.09, 6.74], [-5.72, 0.02, 8.26], [-1.85, 8.04, 8.4], [0.02, 5.36, 8.33], [-1.86, 2.66, 8.38], [-5.66, 8.57, 8.46], [-1.75, 6.1, 8.29], [-11.34, 3.35, 8.39], [-2.03, 0.7, 8.4], [-2.79, 5.35, 9.99], [-4.71, 2.7, 10.06], [-2.88, 0.01, 10.04], [-4.7, 7.96, 10.07], [-2.81, 3.22, 10.03], [-4.66, 0.77, 9.97], [-2.83, 8.67, 10.05], [-4.82, 6.0, 10.01], [-5.67, 0.0, 11.65], [-1.86, 8.04, 11.65], [-0.0, 5.35, 11.65], [-1.9, 2.62, 11.65], [-5.63, 8.54, 11.65], [-1.76, 6.12, 11.65], [-0.01, 3.35, 11.65], [-2.0, 0.67, 11.65], [-2.81, 5.33, 13.28], [-4.73, 2.71, 13.28], [-2.87, 0.02, 13.28], [-4.71, 7.96, 13.28], [-2.82, 3.21, 13.28], [-4.63, 0.78, 13.28], [-2.83, 8.68, 13.28], [-4.82, 6.0, 13.28], [-5.67, 0.0, 14.91], [-1.86, 8.04, 14.91], [-0.0, 5.35, 14.91], [-1.9, 2.62, 14.91], [-5.63, 8.54, 14.91], [-1.76, 6.12, 14.91], [-0.01, 3.35, 14.91], [-2.0, 0.67, 14.91], [-2.81, 5.33, 16.55], [-4.73, 2.71, 16.55], [-2.87, 0.02, 16.55], [-4.71, 7.96, 16.55], [-2.82, 3.21, 16.55], [-4.63, 0.78, 16.55], [-2.83, 8.68, 16.55], [-4.82, 6.0, 16.55], [-5.67, 0.0, 18.18], [-1.86, 8.04, 18.18], [-0.0, 5.35, 18.18], [-1.9, 2.62, 18.18], [-5.63, 8.54, 18.18], [-1.76, 6.12, 18.18], [-0.01, 3.35, 18.18], [-2.0, 0.67, 18.18], [-2.81, 5.33, 19.81], [-4.73, 2.71, 19.81], [-2.87, 0.02, 19.81], [-4.71, 7.96, 19.81], [-2.82, 3.21, 19.81], [-4.63, 0.78, 19.81], [-2.83, 8.68, 19.81], [-4.82, 6.0, 19.81], [-5.67, 0.0, 21.44], [-1.86, 8.04, 21.44], [-0.0, 5.35, 21.44], [-1.9, 2.62, 21.44], [-5.63, 8.54, 21.44], [-1.76, 6.12, 21.44], [-0.01, 3.35, 21.44], [-2.0, 0.67, 21.44], [-2.81, 5.33, 23.07], [-4.73, 2.71, 23.07], [-2.87, 0.02, 23.07], [-4.71, 7.96, 23.07], [-2.82, 3.21, 23.07], [-4.63, 0.78, 23.07], [-2.83, 8.68, 23.07], [-4.82, 6.0, 23.07], [-5.65, 0.01, 24.78], [-1.83, 8.03, 24.62], [0.0, 5.34, 24.7], [-1.88, 2.63, 24.65], [-5.62, 8.55, 24.67], [-1.77, 6.1, 24.75], [-0.01, 3.33, 24.67], [-1.99, 0.68, 24.68], [-2.79, 5.36, 26.46], [-4.73, 2.68, 26.29], [-2.83, 0.06, 26.34], [-4.67, 7.99, 26.3], [-2.84, 3.24, 26.31], [-4.61, 0.77, 26.45], [-2.81, 8.72, 26.23], [-4.8, 6.03, 26.34], [-5.53, 0.09, 28.32], [-1.67, 8.02, 27.56], [-0.0, 5.38, 27.91], [-1.63, 2.5, 27.6], [-5.57, 8.66, 27.84], [-1.75, 6.21, 28.13], [-0.04, 3.46, 27.77], [-1.87, 0.69, 27.89], [-8.59, 5.26, 6.74], [-10.17, 2.55, 7.04], [-8.72, 10.59, 7.01], [-10.2, 7.87, 7.09], [-8.46, 3.23, 6.8], [-10.36, 0.77, 6.59], [-8.56, 8.75, 6.93], [-10.48, 6.09, 6.74], [-0.05, 0.02, 8.26], [-7.53, 8.04, 8.4], [-5.65, 5.36, 8.33], [-7.54, 2.66, 8.38], [0.01, 8.57, 8.46], [-7.43, 6.1, 8.29], [-5.66, 3.35, 8.39], [-7.7, 0.7, 8.4], [-8.47, 5.35, 9.99], [-10.38, 2.7, 10.06], [-8.56, 0.01, 10.04], [-10.38, 7.96, 10.07], [-8.48, 3.22, 10.03], [-10.34, 0.77, 9.97], [-8.5, 8.67, 10.05], [-10.5, 6.0, 10.01], [-11.35, 0.0, 11.65], [-7.54, 8.04, 11.65], [-5.68, 5.35, 11.65], [-7.57, 2.62, 11.65], [-11.31, 8.54, 11.65], [-7.44, 6.12, 11.65], [-5.69, 3.35, 11.65], [-7.68, 0.67, 11.65], [-8.49, 5.33, 13.28], [-10.4, 2.71, 13.28], [-8.54, 0.02, 13.28], [-10.39, 7.96, 13.28], [-8.5, 3.21, 13.28], [-10.3, 0.78, 13.28], [-8.5, 8.68, 13.28], [-10.49, 6.0, 13.28], [-11.35, 0.0, 14.91], [-7.54, 8.04, 14.91], [-5.68, 5.35, 14.91], [-7.57, 2.62, 14.91], [-11.31, 8.54, 14.91], [-7.44, 6.12, 14.91], [-5.69, 3.35, 14.91], [-7.68, 0.67, 14.91], [-8.49, 5.33, 16.55], [-10.4, 2.71, 16.55], [-8.54, 0.02, 16.55], [-10.39, 7.96, 16.55], [-8.5, 3.21, 16.55], [-10.3, 0.78, 16.55], [-8.5, 8.68, 16.55], [-10.49, 6.0, 16.55], [-11.35, 0.0, 18.18], [-7.54, 8.04, 18.18], [-5.68, 5.35, 18.18], [-7.57, 2.62, 18.18], [-11.31, 8.54, 18.18], [-7.44, 6.12, 18.18], [-5.69, 3.35, 18.18], [-7.68, 0.67, 18.18], [-8.49, 5.33, 19.81], [-10.4, 2.71, 19.81], [-8.54, 0.02, 19.81], [-10.39, 7.96, 19.81], [-8.5, 3.21, 19.81], [-10.3, 0.78, 19.81], [-8.5, 8.68, 19.81], [-10.49, 6.0, 19.81], [-11.35, 0.0, 21.44], [-7.54, 8.04, 21.44], [-5.68, 5.35, 21.44], [-7.57, 2.62, 21.44], [-11.31, 8.54, 21.44], [-7.44, 6.12, 21.44], [-5.69, 3.35, 21.44], [-7.68, 0.67, 21.44], [-8.49, 5.33, 23.07], [-10.4, 2.71, 23.07], [-8.54, 0.02, 23.07], [-10.39, 7.96, 23.07], [-8.5, 3.21, 23.07], [-10.3, 0.78, 23.07], [-8.5, 8.68, 23.07], [-10.49, 6.0, 23.07], [-11.32, 0.04, 24.79], [-7.51, 8.03, 24.64], [-5.67, 5.36, 24.72], [-7.55, 2.62, 24.63], [-11.3, 8.57, 24.67], [-7.44, 6.11, 24.74], [-5.68, 3.34, 24.68], [-7.67, 0.67, 24.69], [-8.46, 5.37, 26.45], [-10.37, 2.69, 26.29], [-8.49, 0.03, 26.37], [-10.36, 7.98, 26.28], [-8.52, 3.26, 26.22], [-10.28, 0.76, 26.48], [-8.48, 8.68, 26.31], [-10.47, 6.03, 26.3], [-11.14, 10.67, 28.33], [-7.24, 7.94, 27.6], [-5.62, 5.33, 28.04], [-7.43, 2.54, 27.58], [-11.26, 8.53, 27.9], [-7.41, 6.15, 28.1], [-5.73, 3.34, 27.88], [-7.57, 0.72, 27.92], [-0.87, 1.98, 41.57], [-3.13, 3.06, 39.72], [-0.87, 1.99, 38.18], [-3.13, 3.06, 36.5], [-0.86, 2.0, 34.8], [-3.61, 2.96, 32.66], [-0.9, 2.05, 31.59], [-4.16, 2.97, 29.07], [-8.81, 3.05, 41.57], [-11.07, 4.12, 39.72], [-8.81, 3.06, 38.18], [-11.07, 4.13, 36.5], [-8.8, 3.06, 34.8], [-10.94, 4.08, 33.21], [-8.83, 2.97, 31.46], [-10.72, 3.31, 29.53], [-5.4, 4.12, 41.57], [-7.66, 5.19, 39.72], [-5.4, 4.12, 38.18], [-7.66, 5.2, 36.5], [-5.39, 4.13, 34.8], [-7.67, 5.11, 33.02], [-5.15, 4.96, 30.95], [-7.97, 5.39, 29.74], [-11.05, 9.45, 41.57], [-1.96, 10.52, 39.72], [-11.05, 9.46, 38.18], [-1.96, 10.53, 36.5], [-11.04, 9.46, 34.8], [-2.09, 10.56, 33.04], [-10.99, 9.8, 31.26], [-2.48, 0.12, 29.6], [-7.64, 10.52, 41.57], [-9.95, 0.93, 39.72], [-7.64, 10.52, 38.18], [-9.95, 0.93, 36.5], [-7.63, 10.53, 34.8], [-9.93, 0.95, 33.21], [-7.58, 10.41, 31.71], [-8.75, 0.76, 29.44], [-4.28, 0.92, 41.57], [-6.54, 1.99, 39.72], [-4.28, 0.92, 38.18], [-6.54, 2.0, 36.5], [-4.27, 0.93, 34.8], [-6.5, 2.07, 33.07], [-4.65, 0.62, 31.18], [-6.42, 2.53, 29.97], [-9.93, 6.25, 41.57], [-0.84, 7.32, 39.72], [-9.93, 6.26, 38.18], [-0.84, 7.33, 36.5], [-9.92, 6.26, 34.8], [-0.76, 7.39, 33.04], [-10.22, 5.94, 31.19], [-0.82, 7.19, 29.73], [-6.52, 7.32, 41.57], [-8.78, 8.39, 39.72], [-6.52, 7.32, 38.18], [-8.78, 8.39, 36.5], [-6.51, 7.33, 34.8], [-9.13, 8.31, 32.97], [-6.79, 7.44, 31.69], [-9.81, 8.05, 29.15], [-3.11, 8.38, 41.57], [-5.37, 9.46, 39.72], [-3.11, 8.39, 38.18], [-5.37, 9.46, 36.5], [-3.1, 8.39, 34.8], [-5.22, 9.41, 33.18], [-2.99, 8.36, 31.41], [-5.06, 8.16, 29.58], [-1.99, 5.18, 41.57], [-4.25, 6.26, 39.72], [-1.99, 5.19, 38.18], [-4.25, 6.26, 36.5], [-1.98, 5.2, 34.8], [-4.22, 6.33, 33.21], [-1.9, 5.03, 31.7], [-3.15, 6.05, 29.4]], "largest_force_eV_per_A": 0.076}, "notes_on_the_results": {"warnings": ["The Fermi level has reached r²SCAN's own conduction band, whose carriers hold it back, so the barriers are less sure. The edges are read just behind the relaxed atoms.", "The joined cell has rearranged, moving an atom of Li in LiTl by 1.3 Å, and another search could end elsewhere."]}, "run_times": ["structure search with the learned potential PET-MAD and D3 (304 atoms): 721 s on 16 vCPUs (AMD EPYC).", "r²SCAN+rVV10 potentials and edges of a bulk crystal in our DFT code (8 atoms): 13 s on 16 vCPUs (AMD EPYC).", "HSE06 band edges of a bulk crystal in our DFT code (8 atoms): 9 s on 16 vCPUs (Intel Xeon).", "r²SCAN+rVV10 relaxation of a slab in our DFT code, 5 runs (80 to 304 atoms): 35 to 1,089 s each on 16 vCPUs (AMD EPYC).", "r²SCAN+rVV10 single point of a slab in our DFT code, 2 runs (304 atoms): 395 to 635 s each on 60 vCPUs (AMD EPYC, Intel Xeon).", "r²SCAN+rVV10 single point of a slab in our DFT code, 3 runs (80 to 224 atoms): 22 to 166 s each on 16 vCPUs (AMD EPYC)."]}